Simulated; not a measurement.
{"title": "Ordered monolayers of R–PO(OH)₂ (R = butyl) on bare RuAl(110)", "method": "Plane-wave PAW DFT in VASP 6.6.1, at 0 K with no vibrations. rev-vdW-DF2 relaxed the structures, and r²SCAN+rVV10, optB88-vdW and BEEF-vdW are single points on those. The three vdW-DFs use VASP's recommended PAW datasets at 500 eV, and r²SCAN+rVV10 harder ones at 600 eV. The single points have real-space projectors, a dipole correction and on a metal a finer mesh of k-points than the relaxations. Smearing is Gaussian, of 0.15 eV on a metal and otherwise 0.03, and energies are extrapolated to none. At each density, rigid molecules with extended chains were packed from random starts, the learned potential PET-MAD-S with D3 relaxed and varied the best of those, and DFT relaxed the lowest few. The free molecule is the lowest of up to four conformers, with its chain extended. Where a layer seemed to lie too high it had a further start, which was built from a like layer with another tail or on a like face, or came from a longer search on the potential.", "known_errors": "This kind of calculation missed our marks against measured monolayers, each of which was compared at its measured density, or else at the one with the lowest energy per molecule. For 33 layers the change of work function was off by 0.5 to 0.6 eV (69 to 87%, by the functional), mostly too negative, which is about as poor as guessing one value. Only 8 of those were measured from a clean face, and there rev-vdW-DF2 was off by 0.4 eV (56%). The tilts of 22 were off by 23° (109%), mostly too large. The thicknesses of 13 were off by 18%, and the densities of 18 by 19%, both mostly too small. The energies are unchecked. A second, harder search of 55 random layers found a packing over 0.1 eV lower for 3 of them, by up to 0.3 eV (16%). It moved their changes of work function, which depend strongly on the packing, by about 0.14 eV (12%) on average, and by up to 1.6 eV. Finer k-points moved 16 layers' energies by at most 0.02 eV (0.3% on average). The layer is a perfect crystal with at most three molecules in its cell, on a flat face. So small a cell can space the heads unevenly, which overstates a layer's crowding. A real layer has disordered chains, domains and pinholes, and may rebuild the face, as thiolates do on Cu, Ag and Au by binding adatoms. The search started from the stated form of the head, with acidic protons free to move, so another form may be lower. No barrier to forming the layer, or to its falling apart, was calculated. The energies leave out the entropy that a gas loses on binding, and any solvent, so they don't by themselves say which density forms. ", "face": {"name": "bare RuAl(110)", "made": "The slab was cut from the bulk crystal, with 4 atomic layers. The lowest 2 are held at the bulk's places. It keeps the lattice constants of r²SCAN+rVV10, and was relaxed again in each layer's own cell.", "caveat": "In r²SCAN+rVV10 this slab is slightly lower with weak magnetic moments, which may be an artefact of the functional."}, "molecule": {"formula": "C₄H₁₁O₃P", "smiles": "OP(=O)(O)CCCC", "R": "butyl"}, "equation": "R–PO(OH)₂ → RPO₃* + H₂", "notation": "* marks what is on the face, and a negative energy is downhill from the clean face and the gas. A tilt is from the face's normal, and the thickness runs from the clean face's highest atom to each molecule's highest, both other than H, and is averaged over the cell's molecules. The change of work function is that of the vacuum level over the face, against that under the slab.", "layers": [{"molecules_per_nm²": 3.99, "area_per_molecule_Å²": 25.1, "molecules_in_the_cell": 1, "k_points": "9×9", "energy_of_the_equation_per_molecule_eV": {"rev-vdW-DF2": -2.09, "r²SCAN+rVV10": -2.1, "optB88-vdW": -2.37, "BEEF-vdW": -1.64}, "energy_per_area_in_rev-vdW-DF2_eV_per_nm²": -8.3, "change_of_work_function_eV": {"rev-vdW-DF2": -1.35, "r²SCAN+rVV10": -1.33, "optB88-vdW": -1.31, "BEEF-vdW": -1.18}, "work_function_of_the_clean_slab_eV": {"rev-vdW-DF2": 4.96, "r²SCAN+rVV10": 4.81, "optB88-vdW": 4.92, "BEEF-vdW": 4.91}, "tilt_of_each_tail_degrees": [47], "thickness_Å": 6.6, "gauche_bonds_within_the_cell's_tails": 0, "each_molecule's_bonds_to_the_face_Å": ["O–Al 1.89, O–Al 1.93, O–Ru 2.18, O–Ru 2.39"], "packings_relaxed_with_the_potential": 80, "DFT's_other_packings_above_it_eV_per_molecule": [0.09, 0.15]}, {"molecules_per_nm²": 3.19, "area_per_molecule_Å²": 31.3, "molecules_in_the_cell": 2, "k_points": "4×8", "energy_of_the_equation_per_molecule_eV": {"rev-vdW-DF2": -2.81, "r²SCAN+rVV10": -2.87, "optB88-vdW": -3.21, "BEEF-vdW": -2.41}, "energy_per_area_in_rev-vdW-DF2_eV_per_nm²": -9.0, "change_of_work_function_eV": {"rev-vdW-DF2": -1.27, "r²SCAN+rVV10": -1.29, "optB88-vdW": -1.24, "BEEF-vdW": -1.17}, "work_function_of_the_clean_slab_eV": {"rev-vdW-DF2": 4.96, "r²SCAN+rVV10": 4.82, "optB88-vdW": 4.92, "BEEF-vdW": 4.91}, "tilt_of_each_tail_degrees": [61, 50], "thickness_Å": 6.3, "gauche_bonds_within_the_cell's_tails": 0, "each_molecule's_bonds_to_the_face_Å": ["O–Al 1.80, O–Al 1.80, O–Al 1.86", "O–Al 1.83, O–Al 1.83, O–Al 1.88, O–Ru 2.24"], "packings_relaxed_with_the_potential": 80, "DFT's_other_packings_above_it_eV_per_molecule": [0.03, 0.71, 0.77], "doubts": ["Some of these results are doubtful; see the notes after them."], "notes_on_the_results": {"doubts": ["The molecules have pulled 1 Al a cell out of the face, so they may go on to etch it."]}}], "between_the_densities": {"molecules_per_nm²_with_the_lowest_energy_per_molecule": {"rev-vdW-DF2": 3.19, "r²SCAN+rVV10": 3.19, "optB88-vdW": 3.19, "BEEF-vdW": 3.19}, "one_density_is_within_0.05_eV_of_the_lowest_in_every_method": true, "energy_of_each_added_molecule_eV": {"from 3.19 to 3.99 per nm²": {"rev-vdW-DF2": 0.8, "r²SCAN+rVV10": 1.0, "optB88-vdW": 1.0, "BEEF-vdW": 1.4}}, "note": "An added molecule's energy is a small difference between two layers, which magnifies their errors several times."}, "structure_of_one_layer": {"molecules_per_nm²": 3.19, "cell_Å": [[-8.93, 8.42, 0.0], [-2.977, -4.21, 0.0], [0.0, 0.0, 36.0]], "atoms_Å": ["Ru -2.98 2.10 1.00 held", "Al -4.47 4.21 1.00 held", "Ru -5.95 4.21 3.10 held", "Al -7.44 2.10 3.10 held", "Ru -8.95 2.05 5.26", "Al -7.50 4.17 5.11", "Ru -8.89 4.31 7.27", "Al -7.45 6.51 7.39", "Ru -8.93 6.31 1.00 held", "Al -1.49 0.00 1.00 held", "Ru -2.98 0.00 3.10 held", "Al -4.47 -2.10 3.10 held", "Ru -2.97 2.11 5.21", "Al -4.48 -0.01 5.23", "Ru -4.39 -1.93 7.30", "Al -4.29 2.18 7.32", "Ru -2.98 -2.10 1.00 held", "Al -4.47 0.00 1.00 held", "Ru -5.95 0.00 3.10 held", "Al -4.47 2.10 3.10 held", "Ru -5.93 2.10 5.34", "Al -4.46 4.22 5.21", "Ru -6.25 4.28 7.25", "Al -7.51 2.01 7.46", "Ru -8.93 2.10 1.00 held", "Al -10.42 4.21 1.00 held", "Ru 0.00 0.00 3.10 held", "Al -1.49 -2.10 3.10 held", "Ru -2.91 -2.10 5.22", "Al -1.48 0.03 5.16", "Ru -2.93 0.08 7.30", "Al -4.66 -2.04 9.77", "Ru -5.95 2.10 1.00 held", "Al -7.44 4.21 1.00 held", "Ru -8.93 4.21 3.10 held", "Al -7.44 6.31 3.10 held", "Ru -8.98 6.32 5.26", "Al -10.42 4.17 5.18", "Ru -3.01 -4.03 7.25", "Al -1.47 -2.04 7.74", "O -1.17 -1.44 9.47", "P -1.96 -0.87 10.68", "O -3.30 -1.60 10.86", "O -2.20 0.65 10.59", "C -0.95 -1.24 12.12", "C -0.91 -2.74 12.42", "C 0.13 -3.13 13.46", "C 0.03 -4.61 13.84", "H -1.34 -0.67 12.98", "H 0.06 -0.85 11.90", "H -1.91 -3.06 12.75", "H -0.70 -3.30 11.48", "H 1.14 -2.91 13.07", "H 0.01 -2.51 14.37", "H 0.10 -5.25 12.95", "H -0.93 -4.83 14.33", "H 0.83 -4.91 14.54", "O -7.83 -0.94 8.68", "P -7.10 -0.02 9.74", "O -6.80 1.33 9.06", "O -5.86 -0.75 10.27", "C -8.27 0.20 11.08", "C -8.58 -1.12 11.82", "C -7.61 -1.47 12.94", "C -7.89 -2.86 13.51", "H -9.17 0.63 10.61", "H -7.86 0.97 11.77", "H -9.61 -1.05 12.23", "H -8.61 -1.94 11.08", "H -6.58 -1.43 12.56", "H -7.68 -0.71 13.74", "H -7.77 -3.63 12.73", "H -8.92 -2.93 13.90", "H -7.20 -3.10 14.34"]}, "run_times": ["rev-vdW-DF2 relaxation of a molecule in VASP, with the learned potential PET-MAD-S choosing the steps, 4 runs (19 atoms): 325 to 1,616 s each on 32 vCPUs (AMD EPYC).", "single points of a molecule in VASP, in rev-vdW-DF2, optB88-vdW, BEEF-vdW (19 atoms): 177 s on 32 vCPUs (Intel Xeon).", "single points of a molecule in VASP, in r²SCAN+rVV10 (19 atoms): 283 s on 32 vCPUs (AMD EPYC).", "rev-vdW-DF2 relaxation of a molecule in VASP, with the learned potential PET-MAD-S choosing the steps (2 atoms): 160 s on 8 vCPUs (AMD EPYC).", "single points of a molecule in VASP, in rev-vdW-DF2, optB88-vdW, BEEF-vdW (2 atoms): 206 s on 8 vCPUs (AMD EPYC).", "single points of a molecule in VASP, in r²SCAN+rVV10 (2 atoms): 183 s on 8 vCPUs (AMD EPYC).", "search over packings with the learned potential PET-MAD-S and D3 (33 atoms): 133 s on 16 vCPUs (AMD EPYC).", "rev-vdW-DF2 relaxation in VASP, with the learned potential PET-MAD-S choosing the steps, 8 runs (16 to 40 atoms): 438 to 4,004 s each on 16 vCPUs (AMD EPYC, Intel Xeon).", "single points in VASP, in rev-vdW-DF2, optB88-vdW, BEEF-vdW, 3 runs (16 to 40 atoms): 1,277 to 4,123 s each on 16 vCPUs (AMD EPYC, Intel Xeon).", "single points in VASP, in r²SCAN+rVV10, 4 runs (16 to 74 atoms): 1,378 to 4,180 s each on 32 vCPUs (AMD EPYC, Intel Xeon).", "single points in VASP, in rev-vdW-DF2, with spin (33 atoms): 887 s on 16 vCPUs (AMD EPYC).", "search over packings with the learned potential PET-MAD-S and D3 (74 atoms): 544 s on 32 vCPUs (Intel Xeon).", "rev-vdW-DF2 relaxation in VASP, with the learned potential PET-MAD-S choosing the steps, 5 runs (74 atoms): 1,282 to 2,572 s each on 32 vCPUs (AMD EPYC, Intel Xeon).", "single points in VASP, in rev-vdW-DF2, optB88-vdW, BEEF-vdW (74 atoms): 2,274 s on 32 vCPUs (Intel Xeon).", "single points in VASP, in rev-vdW-DF2, with spin (74 atoms): 823 s on 32 vCPUs (AMD EPYC)."]}